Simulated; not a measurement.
{"material": "Fm-3m RbI(110) on P2₁2₁2₁ Ag₂GeO₃(011)", "family": "junctions of semiconductors and insulators", "design": {"substrate": "Ag2GeO3", "film": "RbI", "fit": 1}, "method": "One abrupt interface between two stoichiometric slabs in vacuum, at 0 K, with the film strained to the substrate. Indices are on the axes of each space group's standard setting. Each crystal was relaxed beforehand in r²SCAN+rVV10 in VASP. The learned potential PET-MAD ranked its faces and endings, and with D3 chose the arrangement, and but for magnetic metals and some other magnets set the film's thinning and inner displacements and each slab's far face, which DFT holds as they are. r²SCAN+rVV10 in our DFT code (PAW, 480 eV, dipole correction) relaxed up to 6 Å on each side of the interface, and the same atoms of each slab alone, for up to three pairs of endings. The values are those of the pair with the highest work of separation less the cost of its two cuts, which is the potential's less what the bare slabs gain in DFT. Band edges are those of the unstrained bulk crystals in HSE06, plus any spin–orbit shift from r²SCAN in VASP, lined up by the atoms' potentials in each slab's middle, and followed to the interface along any field there.", "check_against_measurements": {"summary": "The valence offsets were compared with published measurements on 103 pairs, whatever face was measured, and the conduction offsets on 40, many of them derived from measured gaps. They were 0.91 and 0.93 eV off (root mean square). Half of the valence offsets were within 0.38 eV, but 19 missed by over 1 eV, and the worst by 3.9 eV. Sorted afterwards, those with a face that is said to be made neutral by a partly filled plane, or with a warning of a field, did no better than predicting no change, and those with a gap of over 6 eV were about 1.2 eV off. The work and the dipole are unchecked. About a fifth of the library was added after this comparison: most of its magnets, ordered alloys and semimetals, every crystal of over 24 atoms, and those with Pr, Nd or a noble gas.", "properties": {"valence offset": {"bar": "missed, with a mean error in a change of 0.92 eV, against a bar of 0.35 and 1.76 for predicting no change", "least_change_taken_as_resolved": "0.95 eV"}, "conduction offset": {"bar": "missed, with a mean error in a change of 0.70 eV, against a bar of 0.35 and 1.42 for predicting no change", "least_change_taken_as_resolved": "0.95 eV"}}}, "known_limit": "Our DFT code often warns that a k-mesh, which is shifted off Γ, lacks the crystal's symmetry. For 107 bulk crystals with that warning, the HSE06 gaps were within 0.1 eV of VASP's. Its effect on the slabs is untested.", "warnings": ["Nothing tests how far the two crystals would react in time, or whether this interface could be grown. Other faces, endings or oxygen contents can give very different values."], "caution": "Some of these results are doubtful; see the notes after them.", "substrate": {"formula": "Ag2GeO3", "space_group": "P2_12_12_1", "lattice_lengths_A": [4.652, 6.931, 10.489], "face": "(011)", "cells_in_the_ending": 1, "outer_planes_before_relaxing": "Ag, AgO at 0.6 Å, O₂ at 1.1 Å, Ag at 1.4 Å (the cut goes through a plane of Ag₂, and leaves it partly filled, with Ag)", "on_the_relaxed_bare_face": "each element's outermost atom lies at a depth of 0.0 Å for O, 0.2 Å for Ag and 1.1 Å for Ge", "hse06_gap_eV": 1.24, "r2scan_rvv10_gap_without_spin_orbit_coupling_eV": 0.4, "spin_orbit_coupling_included": true, "bare_ionisation_energy_eV": 6.3, "bare_electron_affinity_eV": 5.06}, "film": {"formula": "RbI", "space_group": "Fm-3m", "lattice_lengths_A": [7.315, 7.315, 7.315], "face": "(110)", "cells_in_the_ending": 1, "outer_planes_before_relaxing": "RbI, RbI at 2.6 Å", "on_the_relaxed_bare_face": "each element's outermost atom lies at a depth of 0.0 Å for I and 0.1 Å for Rb", "note": "The lattice lengths are the unstrained crystal's, and the bare levels the strained film's.", "hse06_gap_eV": 4.61, "r2scan_rvv10_gap_without_spin_orbit_coupling_eV": 4.42, "spin_orbit_coupling_included": true, "bare_ionisation_energy_eV": 5.95, "bare_electron_affinity_eV": 1.35}, "fit": "3 cells of RbI(110) on 2 of Ag₂GeO₃(011), with [1-1-2] along [100], in 117.0 Å² and 234 atoms; the film is strained by +3.8% and −0.8% in the plane and −0.7% along its normal", "values": {"valence_offset_eV": -0.68, "conduction_offset_eV": 2.69, "work_of_separation_J_per_m2": 0.79, "shortest_distance_across_A": 2.62, "interface_dipole_eV": -1.02, "alignment": "straddling (type I), with the lower conduction edge in Ag₂GeO₃ and the higher valence edge in Ag₂GeO₃"}, "standard_errors": {}, "definitions": {"valence_offset_eV": "The film's valence edge less the substrate's.", "conduction_offset_eV": "The film's conduction edge less the substrate's.", "work_of_separation_J_per_m2": "The energy to part the interface into two relaxed slabs, with the film still strained.", "shortest_distance_across_A": "The shortest distance between an atom of the substrate and one of the film.", "interface_dipole_eV": "How far joining raises the film's levels against the substrate's, from where a common vacuum level puts them."}, "search": ["the learned potential PET-MAD, with D3's dispersion, relaxed 48 placings of 3 pairs of endings, and has a work of separation of 0.78 J/m² for this one", "Ag₂GeO₃ ends, before relaxing and in one cell of its face, in Ag, AgO at 0.6 Å, O₂ at 1.1 Å, Ag at 1.4 Å (the cut goes through a plane of Ag₂, and leaves it partly filled, with Ag)", "RbI ends, before relaxing and in one cell of its face, in RbI, RbI at 2.6 Å"], "other_endings": ["in the same DFT with Ag₂GeO₃ ending in Ag, Ag at 0.5 Å, O at 1.2 Å, O₂ at 1.6 Å (the cut goes through a plane of Ag₂, and leaves it partly filled, with Ag), which ranks 0.06 J/m² behind: valence offset −1.33 eV, conduction offset +2.04 eV, dipole −0.87 eV and work of separation 0.76 J/m², with a bare ionisation energy of 5.50 eV for Ag₂GeO₃ and Rb–O nearest across (its joined cell's furthest atom, of Rb, moved 2.74 Å; less sure, for a rearranged joined cell and the start of a reaction or of mixing)", "in the same DFT with Ag₂GeO₃ ending in Ag, Ag at 0.5 Å, O at 1.2 Å, O₂ at 1.6 Å (the cut goes through a plane of Ag₂, and leaves it partly filled, with Ag), which ranks 0.14 J/m² behind: valence offset −0.75 eV, conduction offset +2.61 eV, dipole −0.33 eV and work of separation 0.68 J/m², with a bare ionisation energy of 5.53 eV for Ag₂GeO₃ and I–Ag nearest across (its joined cell's furthest atom, of Ag, moved 2.97 Å; less sure, for a rearranged joined cell and a rearranged bare slab)"], "bonding": "shortest distance across 2.62 Å (Rb–O, the film's atom first); contacts within 1.17 times their covalent radii and 0.7 Å of both atoms' shortest: Rb–O 7.7 per nm² at 2.62–3.27 Å, I–Ag 5.1 per nm² at 2.73–3.07 Å", "structure": {"cell_A": [[9.303, 0.0, 0.0], [0.0, 12.572, 0.0], [0.0, 0.0, 53.76]], "symbols": "Ag Ag O O O Ag Ge O Ag O Ge O O Ge O Ag O Ge Ag O O O Ag Ag Ag Ag O O O Ag Ge O Ag O Ge O O Ge O Ag O Ge Ag O O O Ag Ag Ag Ag O O O Ag Ge O Ag O Ge O O Ge O Ag O Ge Ag O O O Ag Ag Ag Ag O O O Ag Ge O Ag O Ge O O Ge O Ag O Ge Ag O O O Ag Ag Ag Ag O O O Ag Ge O Ag O Ge O O Ge O Ag O Ge Ag O O O Ag Ag Ag Ag O O O Ag Ge O Ag O Ge O O Ge O Ag O Ge Ag O O O Ag Ag Ag Ag O O O Ag Ge O Ag O Ge O O Ge O Ag O Ge Ag O O O Ag Ag Ag Ag O O O Ag Ge O Ag O Ge O O Ge O Ag O Ge Ag O O O Ag Ag Rb I Rb I Rb I Rb I Rb I Rb I Rb I Rb I Rb I Rb I Rb I Rb I Rb I Rb I Rb I Rb I Rb I Rb I Rb I Rb I Rb I", "substrate_atoms": 192, "positions_from_the_learned_potential_A": [[5.02, 7.54, 7.3], [9.1, 2.34, 7.41], [4.19, 12.02, 7.4], [1.03, 9.47, 7.5], [0.35, 5.51, 7.49], [2.63, 0.51, 8.2], [0.16, 10.71, 8.32], [3.23, 3.9, 8.73], [2.47, 7.94, 8.82], [1.3, 1.93, 9.04], [4.41, 5.2, 9.07], [1.28, 11.47, 9.52], [3.65, 9.9, 9.47], [2.09, 3.23, 9.9], [3.69, 6.48, 10.04], [4.49, 0.91, 10.44], [0.92, 4.5, 10.26], [2.45, 10.63, 10.56], [0.42, 7.95, 10.9], [2.88, 2.67, 11.33], [3.24, 11.9, 11.47], [1.73, 9.46, 11.61], [2.41, 6.06, 11.92], [1.9, 0.74, 12.41], [4.23, 3.88, 12.45], [0.09, 11.12, 12.9], [3.96, 7.63, 13.14], [0.93, 5.25, 13.47], [0.69, 2.04, 13.59], [2.75, 9.23, 13.87], [0.11, 6.58, 14.26], [3.37, 0.17, 14.51], [2.24, 3.74, 14.57], [1.4, 10.7, 14.73], [4.55, 1.42, 15.0], [1.29, 7.52, 15.22], [3.61, 5.85, 15.42], [2.22, 11.95, 15.64], [3.72, 2.67, 15.91], [4.56, 9.64, 16.08], [1.04, 0.63, 16.13], [2.43, 6.79, 16.38], [0.42, 4.15, 16.78], [3.01, 11.34, 17.05], [3.25, 8.12, 17.18], [1.64, 5.74, 17.5], [2.41, 2.25, 17.74], [1.9, 9.49, 18.2], [4.23, 0.06, 18.23], [0.09, 7.3, 18.69], [3.96, 3.81, 18.92], [0.93, 1.43, 19.25], [0.69, 10.79, 19.37], [2.75, 5.41, 19.65], [0.11, 2.76, 20.04], [3.37, 8.92, 20.3], [2.24, 12.49, 20.35], [1.4, 6.88, 20.51], [4.55, 10.17, 20.78], [1.29, 3.7, 21.0], [3.61, 2.03, 21.21], [2.22, 8.13, 21.43], [3.72, 11.42, 21.69], [4.56, 5.81, 21.86], [1.04, 9.38, 21.91], [2.43, 2.97, 22.17], [0.42, 0.33, 22.56], [3.01, 7.51, 22.83], [3.25, 4.3, 22.96], [1.64, 1.92, 23.29], [2.41, 11.0, 23.52], [1.9, 5.67, 23.98], [4.23, 8.81, 24.01], [0.09, 3.51, 24.55], [3.93, 0.07, 24.68], [0.91, 10.21, 25.06], [0.7, 6.97, 25.12], [2.66, 1.65, 25.46], [0.11, 11.53, 25.88], [3.37, 4.98, 26.32], [2.27, 8.63, 26.08], [1.35, 3.09, 26.46], [4.52, 6.29, 26.67], [1.24, 12.44, 26.94], [3.55, 10.8, 26.85], [2.1, 4.35, 27.42], [3.66, 7.52, 27.57], [4.64, 1.9, 27.43], [0.94, 5.69, 27.74], [2.54, 11.76, 27.97], [9.27, 11.56, 30.02], [2.57, 4.06, 29.04], [3.52, 0.45, 28.64], [1.94, 10.61, 29.13], [0.53, 9.15, 28.31], [3.56, 2.32, 30.04], [0.37, 7.54, 7.3], [4.45, 2.34, 7.41], [8.84, 12.02, 7.4], [5.68, 9.47, 7.5], [5.0, 5.51, 7.49], [7.28, 0.51, 8.2], [4.81, 10.71, 8.32], [7.89, 3.9, 8.73], [7.13, 7.94, 8.82], [5.95, 1.93, 9.04], [9.06, 5.2, 9.07], [5.93, 11.47, 9.52], [8.31, 9.9, 9.47], [6.75, 3.23, 9.9], [8.34, 6.48, 10.04], [9.15, 0.91, 10.44], [5.57, 4.5, 10.26], [7.1, 10.63, 10.56], [5.07, 7.95, 10.9], [7.53, 2.67, 11.33], [7.89, 11.9, 11.47], [6.39, 9.46, 11.61], [7.06, 6.06, 11.92], [6.56, 0.74, 12.41], [8.88, 3.88, 12.45], [4.74, 11.12, 12.9], [8.62, 7.63, 13.14], [5.58, 5.25, 13.47], [5.34, 2.04, 13.59], [7.4, 9.23, 13.87], [4.76, 6.58, 14.26], [8.02, 0.17, 14.51], [6.89, 3.74, 14.57], [6.05, 10.7, 14.73], [9.2, 1.42, 15.0], [5.94, 7.52, 15.22], [8.26, 5.85, 15.42], [6.87, 11.95, 15.64], [8.38, 2.67, 15.91], [9.22, 9.64, 16.08], [5.69, 0.63, 16.13], [7.08, 6.79, 16.38], [5.07, 4.15, 16.78], [7.67, 11.34, 17.05], [7.9, 8.12, 17.18], [6.29, 5.74, 17.5], [7.06, 2.25, 17.74], [6.56, 9.49, 18.2], [8.88, 0.06, 18.23], [4.74, 7.3, 18.69], [8.62, 3.81, 18.92], [5.58, 1.43, 19.25], [5.34, 10.79, 19.37], [7.4, 5.41, 19.65], [4.76, 2.76, 20.04], [8.02, 8.92, 20.3], [6.89, 12.49, 20.35], [6.05, 6.88, 20.51], [9.2, 10.17, 20.78], [5.94, 3.7, 21.0], [8.26, 2.03, 21.21], [6.87, 8.13, 21.43], [8.38, 11.42, 21.69], [9.22, 5.81, 21.86], [5.69, 9.38, 21.91], [7.08, 2.97, 22.17], [5.07, 0.33, 22.56], [7.67, 7.51, 22.83], [7.9, 4.3, 22.96], [6.29, 1.92, 23.29], [7.06, 11.0, 23.52], [6.56, 5.67, 23.98], [8.88, 8.81, 24.01], [4.69, 3.54, 24.48], [8.66, 0.03, 24.76], [5.54, 10.22, 24.97], [5.25, 6.88, 25.22], [7.39, 1.62, 25.41], [4.72, 11.55, 25.75], [7.97, 5.18, 26.1], [6.88, 8.68, 26.01], [6.01, 3.15, 26.25], [9.18, 6.42, 26.54], [5.95, 12.4, 26.71], [8.24, 10.81, 27.02], [6.89, 4.32, 27.23], [8.42, 7.75, 27.35], [9.11, 1.83, 27.68], [5.75, 5.6, 27.81], [6.96, 11.64, 27.97], [4.92, 9.06, 28.14], [7.72, 3.56, 28.52], [7.68, 0.33, 28.93], [6.13, 10.5, 28.96], [6.88, 7.32, 29.07], [6.44, 1.97, 29.79], [5.07, 10.85, 46.38], [8.17, 8.76, 46.46], [0.42, 10.85, 43.97], [6.61, 0.38, 43.98], [5.06, 10.86, 41.36], [1.96, 0.38, 41.36], [0.41, 10.86, 38.79], [6.61, 0.38, 38.79], [5.06, 10.86, 36.22], [8.16, 8.76, 36.22], [0.35, 10.87, 33.68], [6.5, 0.26, 33.56], [4.4, 11.34, 30.96], [8.55, 8.47, 31.01], [8.17, 2.47, 46.38], [1.97, 0.38, 46.46], [3.52, 2.47, 43.97], [0.41, 4.57, 43.98], [8.16, 2.47, 41.36], [5.06, 4.57, 41.36], [3.51, 2.47, 38.79], [0.41, 4.57, 38.79], [8.16, 2.47, 36.22], [1.96, 0.38, 36.22], [3.45, 2.52, 33.86], [0.41, 4.67, 33.84], [0.01, 4.52, 30.36], [1.29, 1.09, 31.45], [1.97, 6.66, 46.38], [5.07, 4.57, 46.46], [6.62, 6.66, 43.97], [3.51, 8.76, 43.98], [1.96, 6.66, 41.36], [8.16, 8.76, 41.36], [6.61, 6.66, 38.79], [3.51, 8.76, 38.79], [1.96, 6.66, 36.22], [5.06, 4.57, 36.22], [6.64, 6.68, 33.7], [3.52, 8.69, 33.39], [3.0, 6.63, 30.16], [5.47, 4.03, 31.36]], "relaxed_positions_A": [[5.02, 7.54, 7.3], [9.1, 2.34, 7.41], [4.19, 12.02, 7.4], [1.03, 9.47, 7.5], [0.35, 5.51, 7.49], [2.63, 0.51, 8.2], [0.16, 10.71, 8.32], [3.23, 3.9, 8.73], [2.47, 7.94, 8.82], [1.3, 1.93, 9.04], [4.41, 5.2, 9.07], [1.28, 11.47, 9.52], [3.65, 9.9, 9.47], [2.09, 3.23, 9.9], [3.69, 6.48, 10.04], [4.49, 0.91, 10.44], [0.92, 4.5, 10.26], [2.45, 10.63, 10.56], [0.42, 7.95, 10.9], [2.88, 2.67, 11.33], [3.24, 11.9, 11.47], [1.73, 9.46, 11.61], [2.41, 6.06, 11.92], [1.9, 0.74, 12.41], [4.23, 3.88, 12.45], [0.09, 11.12, 12.9], [3.96, 7.63, 13.14], [0.93, 5.25, 13.47], [0.69, 2.04, 13.59], [2.75, 9.23, 13.87], [0.11, 6.58, 14.26], [3.37, 0.17, 14.51], [2.24, 3.74, 14.57], [1.4, 10.7, 14.73], [4.55, 1.42, 15.0], [1.29, 7.52, 15.22], [3.61, 5.85, 15.42], [2.22, 11.95, 15.64], [3.72, 2.67, 15.91], [4.56, 9.64, 16.08], [1.04, 0.63, 16.13], [2.43, 6.79, 16.38], [0.42, 4.15, 16.78], [3.01, 11.34, 17.05], [3.25, 8.12, 17.18], [1.64, 5.74, 17.5], [2.41, 2.25, 17.74], [1.9, 9.49, 18.2], [4.23, 0.06, 18.23], [0.09, 7.3, 18.69], [3.96, 3.81, 18.92], [0.93, 1.43, 19.25], [0.69, 10.79, 19.37], [2.75, 5.41, 19.65], [0.11, 2.76, 20.04], [3.37, 8.92, 20.3], [2.24, 12.49, 20.35], [1.4, 6.88, 20.51], [4.55, 10.17, 20.78], [1.29, 3.7, 21.0], [3.61, 2.03, 21.21], [2.22, 8.13, 21.43], [3.72, 11.42, 21.69], [4.56, 5.81, 21.86], [1.04, 9.38, 21.91], [2.43, 2.97, 22.17], [0.42, 0.33, 22.56], [3.01, 7.51, 22.83], [3.25, 4.3, 22.96], [1.64, 1.92, 23.29], [2.41, 11.0, 23.52], [1.9, 5.67, 23.98], [4.23, 8.81, 24.01], [0.1, 3.5, 24.54], [3.93, 0.07, 24.67], [0.91, 10.21, 25.07], [0.69, 6.97, 25.11], [2.67, 1.64, 25.46], [0.1, 11.53, 25.88], [3.37, 4.99, 26.29], [2.26, 8.61, 26.09], [1.36, 3.08, 26.46], [4.52, 6.28, 26.64], [1.24, 12.45, 26.93], [3.55, 10.78, 26.83], [2.11, 4.35, 27.41], [3.67, 7.52, 27.55], [4.63, 1.9, 27.46], [0.95, 5.69, 27.72], [2.54, 11.76, 27.96], [9.3, 11.61, 29.98], [2.61, 4.07, 29.01], [3.53, 0.43, 28.64], [1.93, 10.6, 29.1], [0.49, 9.16, 28.29], [3.51, 2.3, 30.06], [0.37, 7.54, 7.3], [4.45, 2.34, 7.41], [8.84, 12.02, 7.4], [5.68, 9.47, 7.5], [5.0, 5.51, 7.49], [7.28, 0.51, 8.2], [4.81, 10.71, 8.32], [7.89, 3.9, 8.73], [7.13, 7.94, 8.82], [5.95, 1.93, 9.04], [9.06, 5.2, 9.07], [5.93, 11.47, 9.52], [8.31, 9.9, 9.47], [6.75, 3.23, 9.9], [8.34, 6.48, 10.04], [9.15, 0.91, 10.44], [5.57, 4.5, 10.26], [7.1, 10.63, 10.56], [5.07, 7.95, 10.9], [7.53, 2.67, 11.33], [7.89, 11.9, 11.47], [6.39, 9.46, 11.61], [7.06, 6.06, 11.92], [6.56, 0.74, 12.41], [8.88, 3.88, 12.45], [4.74, 11.12, 12.9], [8.62, 7.63, 13.14], [5.58, 5.25, 13.47], [5.34, 2.04, 13.59], [7.4, 9.23, 13.87], [4.76, 6.58, 14.26], [8.02, 0.17, 14.51], [6.89, 3.74, 14.57], [6.05, 10.7, 14.73], [9.2, 1.42, 15.0], [5.94, 7.52, 15.22], [8.26, 5.85, 15.42], [6.87, 11.95, 15.64], [8.38, 2.67, 15.91], [9.22, 9.64, 16.08], [5.69, 0.63, 16.13], [7.08, 6.79, 16.38], [5.07, 4.15, 16.78], [7.67, 11.34, 17.05], [7.9, 8.12, 17.18], [6.29, 5.74, 17.5], [7.06, 2.25, 17.74], [6.56, 9.49, 18.2], [8.88, 0.06, 18.23], [4.74, 7.3, 18.69], [8.62, 3.81, 18.92], [5.58, 1.43, 19.25], [5.34, 10.79, 19.37], [7.4, 5.41, 19.65], [4.76, 2.76, 20.04], [8.02, 8.92, 20.3], [6.89, 12.49, 20.35], [6.05, 6.88, 20.51], [9.2, 10.17, 20.78], [5.94, 3.7, 21.0], [8.26, 2.03, 21.21], [6.87, 8.13, 21.43], [8.38, 11.42, 21.69], [9.22, 5.81, 21.86], [5.69, 9.38, 21.91], [7.08, 2.97, 22.17], [5.07, 0.33, 22.56], [7.67, 7.51, 22.83], [7.9, 4.3, 22.96], [6.29, 1.92, 23.29], [7.06, 11.0, 23.52], [6.56, 5.67, 23.98], [8.88, 8.81, 24.01], [4.7, 3.52, 24.48], [8.66, 0.02, 24.75], [5.55, 10.22, 24.97], [5.25, 6.89, 25.2], [7.37, 1.62, 25.41], [4.72, 11.55, 25.74], [7.98, 5.15, 26.07], [6.87, 8.69, 26.01], [6.0, 3.14, 26.27], [9.17, 6.41, 26.53], [5.94, 12.42, 26.7], [8.24, 10.81, 27.03], [6.89, 4.32, 27.22], [8.38, 7.74, 27.33], [9.1, 1.84, 27.67], [5.76, 5.61, 27.78], [6.96, 11.66, 27.96], [4.94, 9.07, 28.14], [7.74, 3.59, 28.52], [7.68, 0.36, 28.91], [6.13, 10.53, 28.96], [6.85, 7.28, 29.07], [6.46, 1.98, 29.79], [5.08, 10.85, 46.36], [8.19, 8.76, 46.44], [0.43, 10.85, 43.95], [6.62, 0.38, 43.96], [5.07, 10.85, 41.34], [1.97, 0.38, 41.34], [0.42, 10.85, 38.77], [6.62, 0.38, 38.77], [5.07, 10.85, 36.2], [8.17, 8.76, 36.2], [0.34, 10.85, 33.66], [6.52, 0.28, 33.53], [4.39, 11.36, 30.95], [8.48, 8.43, 30.97], [8.18, 2.47, 46.36], [1.98, 0.38, 46.44], [3.53, 2.47, 43.95], [0.42, 4.57, 43.96], [8.17, 2.47, 41.34], [5.07, 4.57, 41.34], [3.52, 2.47, 38.77], [0.42, 4.57, 38.77], [8.17, 2.47, 36.2], [1.97, 0.38, 36.2], [3.49, 2.5, 33.85], [0.44, 4.67, 33.83], [0.07, 4.45, 30.37], [1.26, 1.08, 31.46], [1.98, 6.66, 46.36], [5.09, 4.57, 46.44], [6.63, 6.66, 43.95], [3.52, 8.76, 43.96], [1.97, 6.66, 41.34], [8.17, 8.76, 41.34], [6.62, 6.66, 38.77], [3.52, 8.76, 38.77], [1.97, 6.66, 36.2], [5.07, 4.57, 36.2], [6.64, 6.66, 33.68], [3.52, 8.69, 33.38], [2.92, 6.7, 30.12], [5.45, 4.02, 31.29]], "largest_force_eV_per_A": 0.037}, "notes_on_the_results": {"warnings": ["Ag₂GeO₃'s bare levels, and so the dipole, are those of its partly filled plane, and may be far from a real surface's. So may the line-up, where the crystals hardly bond.", "The joined cell has rearranged, moving an atom of Ag in Ag₂GeO₃ by 3.0 Å and an atom of Rb in RbI by 2.4 Å, and another search could end elsewhere.", "Alone, the slab of Ag₂GeO₃ has rearranged, moving an atom of Ag by 1.3 Å. Its bare levels are that slab's, and the work is measured against it."]}, "run_times": ["structure search with the learned potential PET-MAD and D3 (234 atoms): 1,495 s on 16 vCPUs (AMD EPYC).", "r²SCAN+rVV10 potentials and edges of a bulk crystal in our DFT code, 2 runs (2 to 24 atoms): 3 to 10 s each on 16 vCPUs (AMD EPYC).", "HSE06 band edges of a bulk crystal in our DFT code (24 atoms): 21 s on 60 vCPUs (AMD EPYC).", "HSE06 band edges of a bulk crystal in our DFT code (2 atoms): 5 s on 16 vCPUs (AMD EPYC).", "r²SCAN+rVV10 relaxation of a slab in our DFT code, 7 runs (42 to 234 atoms): 52 to 1,115 s each on 16 vCPUs (Intel Xeon).", "r²SCAN+rVV10 single point of a slab in our DFT code, 7 runs (42 to 234 atoms): 42 to 484 s each on 16 vCPUs (Intel Xeon)."]}